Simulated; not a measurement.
{"formula": "FrGa(SeO4)2", "space_group": "C2/m", "property": "Bader charges", "method": {"name": "r²SCAN, with Bader's analysis of the density", "program": "our DFT code", "known_error": "In our tests on over 100 crystals, our DFT code's and VASP's mean charges of an element differed by 0.01 e in the median, and by about 0.3 e at most, in perchlorates, where our DFT code's match a calculation with all the electrons."}, "notes": ["A Bader charge is not an oxidation state: in a salt it's usually smaller, and in an alloy it also counts how the atoms share the space.", "Our own script averages the atoms' charges, and gives any maximum of the density on a bond between two like atoms of a non-metal or metalloid to those atoms.", "The values leave out spin–orbit coupling.", "The remaining notes are on the crystal's structure and ground state.", "Nearly all the compounds of Fr from which the hull is built are copies of like elements' compounds, so a missing competing phase is likelier than usual.", "The gap in r²SCAN is typically 20 to 30% too narrow, by our tests."], "values": {"mean_charges_e": {"Fr": 0.94, "Ga": 2.12, "Se": 3.01, "O": -1.13}, "mean_basin_volumes_Å3": {"Fr": 40.9, "Ga": 6.8, "Se": 8.3, "O": 15.8}}, "structure": {"cell": {"a": 8.331, "b": 5.395, "c": 8.989, "beta": 96.88}, "sites": [["Fr", "2a", 0, 0, 0], ["Ga", "2c", 0, 0, 0.5], ["Se", "4i", 0.3784, 0, 0.6731], ["O", "4i", 0.235, 0, 0.5301], ["O", "4i", 0.3195, 0, 0.8379], ["O", "8j", 0.0048, 0.253, 0.3407]], "relaxed_in": "r²SCAN", "starting_structure": "a guess, made by putting other elements into another crystal's structure, with its cell estimated from like compounds, by learned potentials and a fit to DFT's volumes"}, "ground_state": {"method": "r²SCAN", "program": "our DFT code", "energy_above_hull_meV_per_atom": 0, "magnetic_order": "none"}, "notes_on_the_results": {"notes": ["The basins leave out 5% of the cell, where the density is under 0.001 electrons per bohr³."]}, "run_times": {"this_property": ["Our DFT code, r²SCAN single point with Bader charges (12 atoms, 243 k-points): 59 s on 4 vCPUs (Intel Xeon)."]}}